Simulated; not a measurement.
{"reaction": "Ta(CH3O)5 + Zn(C2H5)2 → Ta(C2H5)(CH3O)4 + Zn(C2H5)(CH3O)", "what": "Exchange of ligands in the gas: CH3O on Ta changes places with C2H5 on the Zn of Zn(C2H5)2.", "about": "One reaction of two uncharged molecules in the gas. The first is a precursor for atomic layer or chemical vapour deposition, a fragment of one or the product of its earlier exchanges, and the other a co-reactant, etchant, by-product or radical that it may meet. Such reactions run where doses overlap, and are only analogues of those on a surface. The reaction was listed by rule, so the same pair may react faster in another way, and its molecules may never have been made. Each is taken as a monomer, though some, such as BH3 and many of Al's, dimerise. Formulas show which atoms are joined, and no multiple bonds.", "method": {"program": "PySCF 2.15.1, in Gaussian basis sets with density fitting. Elements beyond Kr have scalar-relativistic core potentials, and lighter ones no relativity.", "search": "The learned potential OrbMol-v2 searched each molecule's shapes, conformers and spins. It sought the path from random guesses with the bonds half made, and by drawing the free molecules together, and followed each saddle down on both sides. Isomers of one complex are taken to interconvert freely.", "structures": "The lowest few forms of each molecule and the lowest path's saddles were relaxed in ωB97X-D3(BJ), in def2-TZVP with def2-SVP on C and H. So were that path's intermediates, and the reactants' complex and the deepest one where the potential binds them by over 34 kJ/mol, in one whole spin. That functional also gave the harmonic vibrations (by finite differences), the dipoles, the Mayer bond orders and the Hirshfeld charges, whose free atoms are spherical, spin-restricted Hartree–Fock ones.", "energies": "Single points on those structures in def2-TZVPD, with no counterpoise correction. ωB97M-V is the main method, and each molecule has the spin that is lowest in it. Open shells are unrestricted, and so is a singlet saddle, pair's complex or molecule with a partly filled d shell, where ωB97X-D3(BJ) finds that lower. Those states were tested for stability only in that functional, from which the others start. The d⁰ molecules of Cr, Ru and Os were tested too, unless a doubt says otherwise, but are taken as open shells only where all four functionals prefer that by 8 kJ/mol or more, since exact exchange favours it. Other singlet molecules are restricted and untested. r²SCAN has no exact exchange, and usually puts barriers too low. Spin–orbit coupling is left out, but for the levels of free O, OH and halogen atoms, which are from separate first-order PBE0 runs in our DFT code.", "thermal_terms": "Ideal gases at 1 bar, of rigid rotors with unscaled harmonic vibrations, each in one conformer. The entropy of modes under about 100 cm⁻¹ is damped by Grimme's formula. All the methods share these terms.", "rates": "Transition-state theory from the free reactants over each saddle, with Eckart's tunnelling. That is in series with their meeting, as hard spheres 5 Å across, and with the products' parting, by detailed balance with such a meeting (or for a single product, with its falling apart at kT/h). They're forward rates, in the limit of high pressure, with any complex in a steady state. An error of 10 kJ/mol changes one eightfold at 300 °C. The shared entropies' error can be tenfold too, and isn't in the spread."}, "known_errors": ["Against measurements on small molecules, ωB97M-V missed three of our five marks. Its reaction enthalpies are off by 7 kJ/mol on average (8%) in 27 cases with no transition metal, which passed, and by 20 (24%) in 14 with one, which missed. Its 16 rates of abstraction are off threefold on average, which passed. Its 12 other rates are off twentyfold, and their changes between like cases by 106%, which missed. The worst are its only two of transition metals: Ti(NMe2)4 with NH3 is ten million times too slow, for no known reason, and Fe(CO)4 with H2, which changes spin, 20,000 times too fast. Its 20 activation energies are off by 7 kJ/mol (42%), which missed. In that order CCSD(T), which lacks that Ti case, is off by 6%, 16%, elevenfold, eightfold and 21%. Four more cases have no calculated rate. Nearly all the rates are of silanes and germanes, and none is of Mo, W, Ru, Rh or Ir, nor of an exchange between centres, a silylation, an addition to an oxo or a transfer of O.", "In 47 random cases with a rate, most of them small, a separate search from other random starts gave one over ten times higher in 1 (2%), by 300,000 times, and over ten times lower in 2.", "DFT refines only the potential's lowest saddle for a stage, unless that fails. "], "molecules": {"Ta(CH3O)5": {"spin": "singlet", "reacting_bonds": ["Ta–O 1.92 Å, order 1.05"], "charges_e": ["Ta +0.87"], "dipole_D": 1.15, "symmetry_number": 1}, "Zn(C2H5)2": {"spin": "singlet", "reacting_bonds": ["Zn–C 1.96 Å, order 0.97"], "charges_e": ["Zn +0.48"], "dipole_D": 0.13, "symmetry_number": 2}, "Ta(C2H5)(CH3O)4": {"spin": "singlet", "reacting_bonds": ["Ta–C 2.15 Å, order 1.04"], "charges_e": ["Ta +0.82"], "dipole_D": 1.02, "symmetry_number": 1}, "Zn(C2H5)(CH3O)": {"spin": "singlet", "reacting_bonds": ["Zn–O 1.78 Å, order 0.90"], "charges_e": ["Zn +0.55"], "dipole_D": 1.65, "symmetry_number": 1}}, "reaction_enthalpy_at_298_K_kJ_mol": {"ωB97M-V": 75.3, "PW6B95-D3(BJ)": 74.3, "PBE0-D3(BJ)": 74.0, "r²SCAN-D4": 75.2, "range": "1.3 kJ/mol, 2% of their mean size", "signs": "agree"}, "of_which_zero_point_kJ_mol": -1.0, "reaction_entropy_at_298_K_J_mol_K": 14.0, "ωB97M-V_reaction_free_energy_at_1_bar_kJ_mol": {"100 °C": 70.1, "200 °C": 68.7, "300 °C": 67.3, "400 °C": 65.9}, "paths": [{"whole_spin": "singlet", "tries": 88, "path": "The lowest found. A lower one may exist.", "stages": [{"no_barrier": "On the potential the free reactants can fall together into the products' complex with no barrier. ωB97X-D3(BJ) single points at 23 places on that approach, from +6 to -89 kJ/mol over those molecules in their lowest spins, show none over 4 kJ/mol, though one between two of them wouldn't show, and that functional and basis tend to bind more than ωB97M-V does."}], "lowest_complexes_found": [{"what": "the products' complex", "enthalpy_over_the_free_reactants_at_298_K_kJ_mol": {"ωB97M-V": -78.7, "PW6B95-D3(BJ)": -73.0, "PBE0-D3(BJ)": -63.4, "r²SCAN-D4": -68.2, "range": "15.3 kJ/mol, 22% of their mean size", "signs": "agree"}, "entropy_at_298_K_J_mol_K": -210.2, "parting": ["Ta–O 2.12 Å, order 0.61", "Zn–C 4.34 Å, order 0.00"], "forming": ["Ta–C 2.20 Å, order 1.01", "Zn–O 2.06 Å, order 0.33"], "other_bonds_between_the_two": ["O–Zn 2.08 Å, order 0.29", "O–Zn 2.10 Å, order 0.28"], "charge_on_the_first_reactants_atoms_e": -0.02}, {"what": "the reactants' complex", "enthalpy_over_the_free_reactants_at_298_K_kJ_mol": {"ωB97M-V": -51.8, "PW6B95-D3(BJ)": -49.5, "PBE0-D3(BJ)": -43.9, "r²SCAN-D4": -48.2, "range": "7.9 kJ/mol, 16% of their mean size", "signs": "agree"}, "entropy_at_298_K_J_mol_K": -192.4, "parting": ["Ta–O 1.91 Å, order 0.96", "Zn–C 1.98 Å, order 0.97"], "forming": ["Ta–C 3.92 Å, order 0.02", "Zn–O 2.41 Å, order 0.08"], "charge_on_the_first_reactants_atoms_e": 0.18}]}], "rates": {"no_saddle": "The methods enter only by the reaction's free energy, so their agreement says nothing of the rate's error.", "°C": [100, 200, 300, 400], "log10_rate_constant_cm3_per_molecule_and_s": {"ωB97M-V": [-19.4, -17.2, -15.7, -14.6], "PW6B95-D3(BJ)": [-19.3, -17.1, -15.6, -14.5], "PBE0-D3(BJ)": [-19.3, -17.0, -15.6, -14.5], "r²SCAN-D4": [-19.4, -17.2, -15.7, -14.6], "range": [0.1, 0.2, 0.1, 0.1]}, "ωB97M-V_log10_chance_per_collision": [-9.8, -7.6, -6.1, -5.1], "ωB97M-V_limited_at_300_°C_by": "the products' parting, so this is only a ceiling, and the need to line up can make the real rate far lower"}, "run_times": ["search over shapes, conformers and spins, with the learned potential OrbMol-v2, 2 runs (26 to 28 atoms): 181 to 218 s each on 16 vCPUs (AMD EPYC).", "ωB97X-D3(BJ) relaxations and vibrations, and single points in four functionals, in PySCF, 2 runs (26 to 28 atoms): 2,160 to 3,647 s each on 16 vCPUs (AMD EPYC).", "search over shapes, conformers and spins, with the learned potential OrbMol-v2, 2 runs (13 to 15 atoms): 29 to 30 s each on 4 vCPUs (AMD EPYC, Intel Xeon).", "ωB97X-D3(BJ) relaxations and vibrations, and single points in four functionals, in PySCF, 2 runs (13 to 15 atoms): 303 to 314 s each on 8 vCPUs (AMD EPYC).", "search for a reaction's path, with the learned potential OrbMol-v2 (41 atoms): 2,527 s on 16 vCPUs (AMD EPYC).", "ωB97X-D3(BJ) single points along a path, in PySCF (41 atoms): 1,537 s on 32 vCPUs (AMD EPYC).", "ωB97X-D3(BJ) relaxation of a complex, its vibrations, and single points in four functionals, in PySCF, 2 runs (41 atoms): 7,449 to 13,050 s each on 32 vCPUs (AMD EPYC)."]}